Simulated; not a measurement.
{"formula": "Na2Sn2S3", "space_group": "Cm", "property": "band gap", "method": {"name": "HSE06, without phonons or spin–orbit coupling, but for the values that name the coupling", "program": "dft", "known_error": "In our tests on 150 semiconductors to which it gave 1 to 4 eV, HSE06 missed the measured gap by 0.3 eV on average, and was up to about 1 eV too narrow in ionic ones."}, "notes": ["HSE06's band edges were sought on its k-mesh, at points where the ground state's bands lie at or near their edges, and where its own levels pointed to a narrower gap. So a place that symmetry doesn't fix is usually taken from those bands, and is only rough.", "The change that spin–orbit coupling makes to the gap is from HSE06 made self-consistent with it.", "Coordinates of k are in the reciprocal axes of the conventional cell."], "caution": "The crystal's structure or ground state is in some doubt; see the notes after the results.", "structure": {"cell": {"a": 6.882, "b": 11.765, "c": 8.971, "beta": 102.83}, "sites": [["Na", "2a", 0, 0, 0], ["Na", "2a", 0.2448, 0, 0.6477], ["Na", "4b", 0.0277, 0.3385, 0.0011], ["Sn", "4b", 0.2326, 0.3365, 0.6263], ["Sn", "4b", 0.2948, 0.1605, 0.3462], ["S", "2a", 0.3732, 0, 0.1761], ["S", "2a", 0.642, 0, 0.7958], ["S", "4b", 0.1002, 0.1825, 0.7804], ["S", "4b", 0.4273, 0.3176, 0.2057]], "relaxed_in": "r²SCAN+rVV10", "starting_structure": "a guess, made by putting other elements into another crystal's structure, and relaxing or resizing it with learned potentials"}, "values": {"band_gap_eV": 1.92, "gap_type": "indirect", "valence_top_at": "zone-boundary point k = (0, 1, 0.5)", "conduction_bottom_at": "near k = (0.15, 0.98, 0.24)", "least_direct_gap_eV": 1.97, "least_direct_gap_at": "zone-boundary point k = (0, 1, 0.5)", "band_gap_with_spin_orbit_eV": 1.9, "least_direct_gap_with_spin_orbit_eV": 1.96}, "ground_state": {"method": "r²SCAN+rVV10", "program": "dft", "energy_above_hull_meV_per_atom": 10, "band_gap_eV": 1.59, "band_gap_with_spin_orbit_eV": 1.58, "magnetic_order": "none"}, "notes_on_the_results": {"notes": ["At their nearest, the two edges' k-points lie 0.21 Å⁻¹ apart.", "The remaining notes are on the crystal's structure and ground state.", "The crystal's relaxation began in space group P1 with 14 atoms in the primitive cell, and ended within 0.03 Å of the higher symmetry of space group Cm.", "Learned potentials relaxed some other structures of this formula and put them higher, and DFT didn't calculate them, so one may still be lower."]}, "run_times": {"this_property": ["HSE06 single point with band energies (14 atoms, 48 k-points, bands at 4 k-points): 41 s on 32 vCPUs (Intel Xeon).", "HSE06 single point with band energies (14 atoms, 18 k-points, bands at 2 k-points): 17 s on 16 vCPUs (Intel Xeon).", "HSE06+SOC single point with band energies (14 atoms, 18 k-points, bands at 2 k-points): 4.7 min on 32 vCPUs (Intel Xeon).", "Together these used 3.0 vCPU-hours."]}}